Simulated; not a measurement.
{"formula": "AuGa5Te8", "space_group": "C2", "property": "band gap", "method": {"name": "HSE06, without phonons or spin–orbit coupling, but for the values that name the coupling", "program": "dft"}, "notes": ["The change that spin–orbit coupling makes to the gap is from HSE06 made self-consistent with it.", "In our tests on 16 gaps under 4 eV, HSE06 with the coupling was 0.2 eV narrower than measured on average, and it can be 1 eV narrower in an ionic crystal.", "The remaining notes are on the crystal's structure and ground state.", "The ground state's two gaps alone don't show whether spin–orbit coupling has inverted the bands."], "caution": "Some of these results are doubtful; see the notes after them.", "structure": {"cell": {"a": 8.474, "b": 11.872, "c": 8.479, "beta": 90.29}, "sites": [["Au", "2a", 0, 0, 0], ["Ga", "2a", 0, 0.4861, 0], ["Ga", "2b", 0, 0.0105, 0.5], ["Ga", "2b", 0, 0.4974, 0.5], ["Ga", "4c", 0.2351, 0.2481, 0.2494], ["Te", "4c", 0.0079, 0.6304, 0.2475], ["Te", "4c", 0.0274, 0.1363, 0.7466], ["Te", "4c", 0.2448, 0.868, 0.4825], ["Te", "4c", 0.2492, 0.3596, 0.9846]], "relaxed_in": "r²SCAN+rVV10", "starting_structure": "a guess, made by putting other elements into another crystal's structure, and relaxing or resizing it with learned potentials"}, "values": {"band_gap_eV": 0.58, "gap_type": "direct", "valence_top_at": "Γ", "conduction_bottom_at": "Γ", "least_direct_gap_eV": 0.58, "band_gap_with_spin_orbit_eV": 0.4, "least_direct_gap_with_spin_orbit_eV": 0.4}, "ground_state": {"method": "r²SCAN+rVV10", "program": "dft", "energy_above_hull_meV_per_atom": 4, "band_gap_eV": 0.22, "band_gap_with_spin_orbit_eV": 0.09, "magnetic_order": "none"}, "notes_on_the_results": {"notes": ["In so narrow a gap the coupling may have inverted the bands, which this calculation doesn't check."], "on_the_method": {"known_error": "In our tests on 27 semiconductors to which it gave under 1 eV, HSE06 missed the measured gap by 0.2 eV on average."}}, "run_times": {"this_property": ["HSE06 single point with band energies, 2 runs (14 atoms, 45 k-points): 60 s (bands at 3 k-points) and 64 s (bands at 5 k-points) on 32 vCPUs (AMD EPYC).", "HSE06 single point with band energies, 4 runs (14 atoms): from 36 s (8 k-points, bands at 1 k-point) to 64 s (3×3×3 k-mesh, bands at 5 k-points) on 16 vCPUs (AMD EPYC), summing to 3.7 min.", "HSE06+SOC single point with band energies, 2 runs (14 atoms, 3×3×3 k-mesh): 11 min (bands at 1 k-point) and 12 min (bands at 5 k-points) on 16 vCPUs (AMD EPYC).", "Together these used 8.2 vCPU-hours."]}}